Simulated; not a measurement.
{"formula": "K8SnP4", "space_group": "Fd-3m", "property": "orbital make-up of the electronic states", "method": {"name": "r²SCAN+rVV10, with Löwdin's projections of the states", "program": "our DFT code", "known_error": "In our tests on 61 crystals, our DFT code and VASP agreed within 0.05 eV on a centre and 1 point on a share nine times in ten, but another choice of orbitals often changes a share by 10 to 60% of itself, and typically moves a centre by 0.1 eV, or by 0.3 for an early metal's d and 0.7 for a metal's p."}, "notes": ["Our DFT code projects the states on free atoms' orbitals, made orthogonal by Löwdin's method, and our own script averages over energy, so counts and shares are approximate.", "A shell's centre is the mean energy of the middle 80% of its filled states, over all its element's atoms, and its marks are the means around their 10% and 90% points. Its count includes its share of the bonds, so a formally empty shell has one too.", "Energies are from the valence-band top, and states are counted down to −17 eV. A shell may have gaps between its marks, so its centre is a mean and needn't be a level. Weight in a distant band can pull a mark far out, and the centre too.", "The shares of the highest filled and the lowest empty state are means over any states that are degenerate with them. Those within 0.3 eV can differ, since a flatter band nearby can outweigh that state.", "These states are calculated without spin–orbit coupling, which would split Sn 5p."], "caution": "Some of these results are doubtful; see the notes after them.", "values": {"filled_shells": {"K 3p": {"electrons_per_atom": 6.0, "centre_eV": -14.47, "lower_mark_eV": -14.7, "upper_mark_eV": -14.1}, "Sn 5s": {"electrons_per_atom": 1.3, "centre_eV": -7.23, "lower_mark_eV": -9.9, "upper_mark_eV": -5.1}, "Sn 5p": {"electrons_per_atom": 2.4, "centre_eV": null, "lower_mark_eV": null, "upper_mark_eV": -1.9}, "P 3p": {"electrons_per_atom": 4.5, "centre_eV": -0.73, "lower_mark_eV": -2.5, "upper_mark_eV": -0.1}}, "shares_within_0.3_eV_of_the_valence_band_top_percent": {"P 3p": 92, "the rest": 8}, "shares_within_0.3_eV_of_the_conduction_band_bottom_percent": {"P 3p": 18, "Sn 5s": 6, "the rest": 76}, "shares_of_the_highest_filled_state_percent": {"P 3p": 95, "the rest": 5}, "shares_of_the_lowest_empty_state_percent": {"Sn 5s": 6, "P 3p": 5, "the rest": 90}}, "structure": {"origin_choice": 2, "cell": {"a": 15.038}, "sites": [["K", "16c", 0, 0, 0], ["K", "48f", 0.3998, 0.125, 0.125], ["Sn", "8a", 0.125, 0.125, 0.125], ["P", "32e", 0.2252, 0.2252, 0.2252]], "relaxed_in": "r²SCAN+rVV10", "starting_structure": "a guess, made by putting other elements into another crystal's structure, and relaxing or resizing it with learned potentials"}, "ground_state": {"method": "r²SCAN+rVV10", "program": "our DFT code", "energy_above_hull_meV_per_atom": 0, "magnetic_order": "none"}, "notes_on_the_results": {"notes": ["Part of Sn 5p lies far down, among the s bands, which pull its lower mark down to −8.7 eV, and can pull its centre too, which comes out at −3.75 eV, so neither is given as a value.", "The highest energy at which K 3p holds most of the states is −14.04 eV, and the next band begins 4.05 eV above that.", "The rest of the states lies in shells that aren't named, such as most elements' outer s, or in no orbital, as between the atoms. At the conduction-band bottom it is so large that the named shells are a poor description. Most metals' empty p shells aren't projected on, so their neighbours' counts and shares take in part of that weight.", "The remaining notes are on the crystal's structure and ground state.", "In r²SCAN+rVV10, a gap as narrow as this crystal's is often half the real one, or less."]}, "run_times": {"this_property": ["Our DFT code, r²SCAN+rVV10 single point with density of states (26 atoms, 4×4×4 k-mesh, 7×7×7 k-mesh for the density of states): 59 s on 16 vCPUs (Intel Xeon)."]}}